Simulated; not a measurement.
{"material": "amorphous Sb₂₅Ge₁₇Si₁₀S₄₈", "family": "chalcogenide glasses", "design": {"Ge": 17, "As": 0, "Sb": 25, "Si": 10, "Ga": 0, "chalcogens": {"S": 100}}, "nominal_atomic_percent": {"Sb": 25, "Ge": 17, "Si": 10, "S": 48.0}, "method": "One small cell of this glass, which a learned potential quenched from the melt. r²SCAN-D3 in the DFT code relaxed the atoms without spin, in a cell whose volume the potential had set, and HSE06 was run on the result. A gap lies between a cell's highest filled and lowest empty levels at Γ. The gap without tail states leaves about four orbitals per hundred atoms out of each band. The formation energy is from the elements' crystals, with no correction. The quench is many orders of magnitude faster than any real melt's, and the glass has no hydrogen or pores, so a deposited film may be denser or lighter. This composition may crystallise or unmix when it is really melted. In tests r²SCAN-D3 lowered the potential's resting cells by 20 to 75 meV/atom, so the potential's structures are approximate.", "check_against_measurements": "None of these values has been checked against measurements.", "atoms_in_the_cell": {"Ge": 14, "S": 38, "Sb": 20, "Si": 8}, "shows_crystalline_order": false, "formation_energy_ev_per_atom": -0.271, "r2scan_gap_ev": 1.005, "r2scan_gap_without_tail_states_ev": 1.649, "hse06_gap_ev": 1.335, "hse06_gap_without_tail_states_ev": 2.04, "relaxation": {"converged": true, "steps": 14, "energy_change_ev": -1.505, "largest_force_left_ev_per_angstrom": 0.049}, "structure_from_the_learned_potential": {"cubic_cell_side_angstrom": 13.098, "positions_angstrom": {"Ge": [[4.415, 4.896, 1.388], [4.797, 11.432, 2.907], [9.199, 4.626, 3.155], [3.177, 8.352, 8.14], [10.583, 9.094, 6.866], [1.276, 4.856, 7.798], [2.653, 8.34, 4.965], [0.308, 2.726, 1.911], [11.737, 6.206, 1.373], [5.909, 10.984, 11.696], [8.945, 12.505, 12.282], [4.932, 5.609, 11.231], [7.274, 2.386, 1.484], [6.091, 8.641, 6.244]], "S": [[2.682, 3.195, 6.855], [12.942, 1.662, 8.425], [6.636, 13.075, 11.875], [4.66, 10.414, 0.416], [3.876, 7.809, 3.171], [9.589, 12.41, 3.498], [2.76, 0.263, 8.82], [0.083, 11.548, 10.195], [11.832, 1.691, 3.283], [1.402, 0.232, 5.569], [0.678, 5.103, 12.101], [2.63, 6.644, 6.533], [5.548, 7.619, 8.493], [10.091, 4.526, 1.134], [10.671, 8.982, 9.114], [7.407, 9.466, 10.956], [6.422, 5.856, 1.067], [0.506, 7.592, 10.024], [10.666, 7.84, 2.817], [4.156, 3.818, 12.568], [6.75, 10.34, 3.543], [11.223, 5.096, 9.647], [9.088, 7.598, 5.914], [8.15, 2.719, 3.609], [7.795, 0.805, 6.415], [10.927, 4.852, 4.641], [11.897, 12.377, 0.658], [3.892, 9.777, 6.289], [6.3, 0.191, 2.316], [11.033, 7.307, 12.442], [1.028, 1.489, 11.639], [8.445, 10.782, 0.715], [12.314, 7.693, 6.066], [7.268, 10.281, 7.486], [9.395, 1.327, 0.624], [3.482, 7.384, 11.897], [3.024, 5.131, 9.532], [4.635, 10.8, 9.818]], "Sb": [[8.9, 5.945, 9.661], [2.279, 6.509, 1.802], [9.585, 2.402, 6.894], [9.582, 1.69, 9.729], [4.28, 3.385, 3.578], [1.552, 4.441, 3.696], [11.021, 11.801, 6.66], [5.572, 5.477, 5.129], [0.356, 9.553, 4.368], [3.19, 0.659, 12.469], [10.758, 11.444, 9.522], [5.972, 3.049, 9.026], [2.387, 10.942, 12.503], [7.708, 4.584, 7.304], [7.9, 3.632, 11.08], [7.384, 6.611, 3.216], [0.83, 11.549, 1.807], [0.727, 11.21, 6.686], [7.154, 0.412, 8.779], [2.318, 0.9, 2.114]], "Si": [[7.82, 11.794, 2.446], [0.873, 0.406, 9.833], [10.757, 6.955, 4.737], [6.25, 9.551, 9.171], [12.265, 6.278, 11.106], [1.688, 1.402, 7.33], [1.966, 6.333, 10.886], [10.736, 0.391, 2.044]]}}, "structure_relaxed_by_dft": {"cubic_cell_side_angstrom": 13.098, "positions_angstrom": {"Ge": [[4.322, 4.908, 1.443], [5.007, 11.628, 2.908], [9.109, 4.787, 3.052], [3.218, 8.18, 8.377], [10.594, 9.175, 6.906], [1.3, 4.785, 7.699], [2.648, 8.46, 5.093], [0.44, 2.784, 1.743], [11.673, 6.348, 1.25], [6.036, 10.888, 11.866], [9.207, 12.145, 12.396], [4.77, 5.496, 11.308], [7.79, 2.336, 1.261], [6.087, 8.795, 6.32]], "S": [[2.707, 3.093, 6.82], [12.915, 1.564, 8.308], [6.956, 12.883, 11.842], [4.755, 10.342, 0.571], [3.988, 7.766, 3.423], [9.711, 12.479, 3.637], [2.736, 0.206, 8.87], [0.011, 11.529, 10.125], [12.131, 1.613, 3.312], [1.585, 0.102, 5.572], [0.413, 5.182, 11.934], [2.667, 6.709, 6.56], [5.618, 7.616, 8.504], [10.051, 4.567, 1.081], [10.455, 8.903, 9.074], [7.416, 9.252, 11.15], [6.408, 5.568, 0.849], [0.356, 7.8, 10.015], [10.615, 8.002, 2.759], [3.743, 3.848, 12.649], [6.835, 10.481, 3.835], [11.078, 5.243, 9.512], [9.06, 7.894, 5.85], [8.126, 2.852, 3.519], [7.293, 0.822, 6.178], [10.767, 5.027, 4.635], [12.184, 11.864, 1.101], [3.822, 9.859, 6.435], [6.551, 0.172, 2.208], [10.823, 7.453, 12.381], [0.933, 1.428, 11.654], [8.544, 10.572, 0.92], [12.294, 7.806, 5.99], [7.23, 10.373, 7.689], [9.838, 1.078, 0.58], [3.341, 7.38, 11.956], [2.873, 5.377, 9.444], [4.665, 10.697, 10.071]], "Sb": [[8.684, 5.729, 9.735], [2.281, 6.619, 1.909], [9.208, 2.289, 6.498], [9.462, 1.414, 9.295], [4.3, 3.568, 3.728], [1.56, 4.499, 3.733], [10.976, 11.792, 6.577], [5.56, 5.906, 4.913], [0.362, 9.577, 4.201], [3.154, 0.59, 12.373], [10.675, 11.435, 9.468], [5.866, 3.151, 9.115], [2.443, 10.8, 12.712], [7.59, 4.533, 7.255], [8.027, 3.227, 10.983], [7.345, 6.802, 2.788], [1.32, 11.681, 2.151], [0.679, 11.158, 6.657], [6.818, 0.439, 8.574], [2.634, 1.091, 2.059]], "Si": [[8.014, 11.732, 2.582], [0.809, 0.39, 9.833], [10.683, 7.13, 4.656], [6.287, 9.485, 9.349], [12.038, 6.47, 10.994], [1.725, 1.3, 7.329], [1.756, 6.484, 10.904], [11.042, 0.242, 2.179]]}}, "run_times": ["a learned potential's quench at 0.5 K/ps in LAMMPS, 4 melts to a run, 4 runs (400 atoms): 6,809 to 6,998 s each on 4 vCPUs (AMD EPYC).", "a learned potential's quench of 6 small cells in LAMMPS (81 atoms): 297 s on 4 vCPUs (AMD EPYC).", "r²SCAN-D3 relaxation, 6 runs (79 to 81 atoms): 72 to 194 s each on 16 vCPUs (AMD EPYC, Intel Xeon).", "r²SCAN-D3 single point, 6 runs (79 to 81 atoms): 8 to 26 s each on 16 vCPUs (AMD EPYC, Intel Xeon).", "HSE06 single point, 6 runs (79 to 81 atoms): 23 to 56 s each on 16 vCPUs (AMD EPYC, Intel Xeon)."]}